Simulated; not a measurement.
{"film": "amorphous InGaZnO₄ of low density (5.53 g/cm³)", "defect": "one F in place of an O", "series": "F atoms in place of O in amorphous InGaZnO₄ of low density (5.53 g/cm³), from site to site", "method": "Plane-wave PAW DFT in our DFT code, at the one k-point (¼, ¼, ¼) and at the film's own fixed lattice. r²SCAN found the structures, with the middle of a smooth cutoff at 330 eV in the searches and then at 540 eV. HSE06, DD-PBE0 and HISS are single points at those structures, at 510 eV. DD-PBE0 has 1/ε∞ = 0.292 of exact exchange, by the film's calculated ε∞, and HISS is a double range-separated hybrid. An even number of electrons was relaxed without spin, and then tested for a lower magnetic state in r²SCAN, but not in the hybrids. \"HSE06, relaxed\" is no single point, but has each structure converged again in HSE06. At each charge DFT relaxed starting structures about the site. Where a first round of those gave a form of the wanted sort, with an even number of electrons, a learned potential proposed more. The lowest form of that sort was taken, which needn't be the lowest in the cell. Where hops were searched, it then settled, step by step, into any lower minimum that it reaches with its charge kept, either over less than 0.2 eV or, if that minimum is no hop away, by a way no higher than its lowest hop. The film wasn't annealed about it. At +1 it's the ion F⁻ at the chosen O's site, or within 2.5 Å of it. At −1, r²SCAN searched for a form that traps two further electrons on metals, of which one lies within 4.2 Å of that site or of the ion. Where there is none, or the level (+1/−1) lies over the conduction edge, it's a shallow donor as far as this search shows, and any such trap is at most metastable. Its starts had the ion at or beside its site, so that form and level are for an ion that has had no time to diffuse away. Parting into a neutral vacancy and a distant ion is often lower, and is estimated apart, where both were calculated. That adds the vacancy's formation energy to that of the added ion that is its cell's lowest in r²SCAN, with no interaction or barrier. Charge 0 wasn't searched, since all three traps of one electron that we tested gave it to the band in a larger cell. A hop moves the defect by over 1.5 Å, or changes which anions are bonded to each other. It keeps its charge all the way, and in r²SCAN has a barrier back of at least 0.15 eV. Ways on which the charge leaves for a band weren't aimed at, and don't count. A move of under 2.5 Å counts only if the ion both loses a metal and gains one. Changing places with an O was hardly searched. A hop may only cross the void that it's in, and leaving that can take several times as much, so the lowest doesn't show how mobile it is. Its hops were aimed at places between the film's atoms. Most leave its own site vacant, though an O may move in. Those by way of a second vacancy, which may be far lower, weren't searched. A hop's barrier is r²SCAN's highest saddle over the start, with no zero-point energy or correction for images. Where it has several, those within 0.1 eV of that one were tested too, and some lower ones, as where its prefactor is large. Its rate adds the waiting time over any of them that lengthens the wait by a quarter or more in some method. An untested one may still be the slowest. A rate is along that one way, and counts no time in any minimum but the start. A hop's end may fall further. A single hop may be undone, so these aren't the activation energies of diffusion. Climbing-image nudged elastic bands (NEBs) ran towards the likeliest neighbouring minima. A saddle was sought at each hump, and any that converged was relaxed down both sides, until saddles, or NEBs with no hump, joined the two ends, or a few rounds had run. The lowest hops found are given, with each sort of end in turn. Rates are from harmonic transition-state theory with quantum modes and no thermal expansion, times Skodje and Truhlar's tunnelling factor for a parabolic barrier. A prefactor is one saddle's rate divided by exp(−barrier/kT), so it includes the zero-point energy, which the barrier leaves out. Every method's rate has r²SCAN's prefactor, in which any other mode within 15 cm⁻¹ of zero counts as 15. The modes are the whole cell's, at the lower cutoff. Structures and charges are r²SCAN's. A way that was still unjoined after a few rounds of NEBs was dropped, unless those put it under every joined hop, in which case more were run. In, Ga and Zn count as bonded to O, F or N within 2.65, 2.35 and 2.5 Å, and to Cl within 0.35 more. Two anions are bonded within 2.1 Å, or 2.3 with Cl. A metal's count of O leaves out an added O₂. Its bond to O is broken or made if it passes that length by 0.15 Å on both sides.", "film's_making": "The film is modelled by 8 cubic, periodic and stoichiometric cells of 168 atoms, with no surface and no hydrogen of their own. A learned potential cooled each from a melt, at 10 K/ps from 1,900 to 700 K, in a swollen box that it then released, which left it less dense, with wider voids. r²SCAN relaxed the cells to zero pressure, though a cube keeps a shear stress of about 1 GPa, and aged them: it put a vacancy (neutral, and +2) or a proton at each O, or a hydride beside each metal atom, relaxed, undid that and relaxed again, and kept any form that was over 0.04 eV lower with no O–O or metal–metal bond. A wider search can still find lower ones. A sputtered or ALD film isn't made so, and its structure may differ.", "known_errors": "At 14 sites of seven such defects in two compositions, r²SCAN's search was repeated with about twice the starts and paths. Two, of F and Cl in an O's place, found lower starts and hadn't ended. Of the others' 14 lowest barriers, eight stayed within 0.05 eV, and six fell, by 3 to 23%, so a lower hop is often missed. Converged again in cells four times as large, in r²SCAN at the lower cutoff, 13 barriers moved by 0.06 eV (root mean square; 4% of their mean), and one of them by about 20%. Another, which moves 26 atoms, didn't converge there. At the same structures, 94 r²SCAN barriers, none of them O₂'s, differed in VASP by 0.05 eV (root mean square; 4% of their mean), and the oxide ion's by 9%. Against the RPA at the same structures, 131 barriers of F, Cl, N₂ and the oxide ion differed by 8% in r²SCAN, 4% in HSE06, 5% in DD-PBE0 and 14% in HISS (root mean squares, over their mean of 1.3 eV). These defects' prefactors weren't tested, and nor was the harmonic approximation.", "lab_check": "We know of no measured barrier or rate that is surely this defect's, so these values are unchecked.", "cell": {"atoms": "In24 Ga24 Zn24 O96", "side_Å": 13.19, "film's_density_g/cm³": 5.53}, "site": "cell 8, site 127 (In4), an O that was chosen at random, apart from its cell's others", "charges": [{"charge": "+1", "start": {"it_is": "a fluoride ion", "its_anions": [{"atom": "F", "its_metals_(and_how_many_O_each_has)": "In at 2.22 Å (4 O), In at 2.24 Å (4 O), In at 2.47 Å (4 O), In at 2.57 Å (5 O)", "Bader_charge_e": -0.81}]}, "search": "18 relaxations at neighbouring places, 19 NEBs and 19 saddles, some of which may be the same", "hops": [{"hop": "F moves to another place", "its_move_Å": 3.27, "its_metals": {"kept": "In", "lost": "In3", "gained": "In"}, "from_its_site_at_the_start_and_the_end_Å": [0.1, 3.2], "an_O_ends_within_1_Å_of_where_it_was": true, "saddles_on_the_way": 2, "film's_change": {"furthest_move": "F by 3.27 Å", "move_over_0.5_Å": "1 F, 1 O and 2 Zn", "bonds_broken": "1 Zn–O", "bonds_made": "2 In–O and 1 Zn–O"}, "saddle": {"its_unstable_mode_moves_most": "O", "its_anions": [{"atom": "F", "its_metals_(and_how_many_O_each_has)": "In at 2.11 Å (4 O), In at 2.40 Å (5 O)", "Bader_charge_e": -0.79}], "moving_O's_metals": "In at 2.03 Å (4 O), In at 2.05 Å (5 O), In at 2.28 Å (5 O)", "atoms_within_3.5_Å_of_the_moving_O_xyz": "O 0.00 0.00 0.00; In 0.13 0.48 -1.96; In 0.24 -0.69 1.92; In -1.14 1.90 0.54; O -0.77 1.10 2.43; O -1.17 2.01 -1.63; F 1.53 2.48 1.22; O -3.02 0.94 0.62; Zn -3.22 -0.41 -0.60; O -0.37 -1.20 -3.06; O 2.14 0.91 -2.40; O 2.01 0.34 2.65; O 1.35 -2.50 1.80"}, "end": {"it_is": "a fluoride ion", "its_anions": [{"atom": "F", "its_metals_(and_how_many_O_each_has)": "In at 2.12 Å (5 O), In at 2.25 Å (5 O)", "Bader_charge_e": -0.79}]}, "end_over_the_start_eV": {"r²SCAN": 0.48, "HSE06": 0.49, "DD-PBE0": 0.48, "HISS": 0.45, "HSE06, relaxed": 0.5}, "barrier_eV": {"r²SCAN": 1.18, "HSE06": 1.18, "DD-PBE0": 1.21, "HISS": 1.25}, "barrier's_range_across_methods": {"eV": 0.07, "percent_of_their_mean": 6}, "repeats": [{"method": "Exact exchange with RPA correlation in our DFT code, on r²SCAN's orbitals, with a screening cutoff of 200 eV and at the same k-point and structures. The program warns of so coarse a mesh, but in one InGaZnO₄ cell a 2×2×2 one moved a level and two barriers of vacancies or H by under 0.01 eV (about 1% of a barrier).", "barrier_eV": 1.21}], "notes": ["At the saddle, a run in relaxed HSE06 failed.", "It has no rates, as the start or the saddle has another imaginary mode, or the saddle none."]}], "barriers_of_the_other_hops_that_were_found,_in_r²SCAN_at_the_lower_cutoff_eV": [2.12, 2.48, 2.69, 3.17], "notes": ["The search also has a saddle that r²SCAN converged from a structure to which HSE06 had carried a higher one.", "r²SCAN's search also met a minimum 0.54 eV under the start, with the defect 2.9 Å away and 2 of the atoms moved by over 0.5 Å."]}], "note_on_the_runs": "A run of rough relaxations has up to four, with the time of all and the steps of the longest.", "run_times": ["rough r²SCAN relaxations of a search, in our DFT code, 5 runs (168 atoms): 445 to 1,367 s each on 4 vCPUs (AMD EPYC, Intel Xeon).", "rough r²SCAN bands, with their saddles and descents, in our DFT code, 19 runs (168 atoms): 272 to 12,361 s each on 4 vCPUs (AMD EPYC, Intel Xeon).", "r²SCAN saddle search and single point, in our DFT code, 2 runs (168 atoms): 436 to 610 s each on 8 vCPUs (Intel Xeon).", "HSE06 saddle search and single point, in our DFT code (168 atoms): 87 s on one H100.", "a rough r²SCAN saddle and its descents, in our DFT code (168 atoms): 799 s on 4 vCPUs (AMD EPYC).", "single points in HSE06, DD-PBE0, HISS, with the search for lower states, in our DFT code, 2 runs (168 atoms): 41 s each on one H100.", "r²SCAN relaxation and single point, in our DFT code (168 atoms): 317 s on 8 vCPUs (Intel Xeon).", "HSE06 relaxation and single point, in our DFT code (168 atoms): 23 s on one H100.", "the whole cell's rough r²SCAN force constants, by finite differences, in our DFT code, 2 runs (168 atoms): 208 to 239 s each on one H100.", "single point with r²SCAN, then the RPA, in our DFT code, 2 runs (168 atoms): 303 to 308 s each on one H100."]}